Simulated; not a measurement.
{"property": "energy of slip along a plane", "host": "TiAl", "host_structure": "L1₀", "slip": "slip by 1/6[1 1 -2] on (1 1 1)", "condition": "−2% of biaxial strain", "series": ["The slip by 1/6[1 1 -2] on (1 1 1) in L1₀ TiAl, by biaxial strain"], "definition": "It's the generalised stacking-fault energy: the excess over the perfect crystal, for each unit of area, as the crystal above a plane slips on that below. Its highest value is the unstable fault energy, and isn't a dislocation's Peierls barrier. On the straight path the atoms and the cell relax only along the normal. No atom relaxes along the vector, and the plane keeps its smallest cell, so a lower route may exist. The strain lies in the fault's plane, and the crystal is free along the normal.", "method": "r²SCAN, with plane waves and PAW, in a leaning periodic cell of 18 atoms with no vacuum, and one slip plane in its 21 Å. The learned potential PET-MAD mapped 77 shifts, up to 0.6 Å to either side of the straight path, in the unstrained neutral crystal. It found no route over 4% lower, and r²SCAN's top fell by under 2% when it was shaken and freed sideways. The plane waves faded out smoothly about a cutoff of 360 eV, with Gaussian smearing of 0.2 eV, and energies are taken to zero width. It was relaxed on 12×7×2 k-points, and its energy is on 20×12×2. The DFT code's search for lower electronic states ran on each final structure, and included magnetic ones. PBEsol, RPBE and LDA repeated the highest points and the end as single points on r²SCAN's structures, at 330, 330 and 330 eV. The structures were scaled by 0.994 for PBEsol, 1.012 for RPBE and 0.984 for LDA, which brings the pure host to that functional's own volume. There is no spin–orbit coupling, and no vibration or temperature. Neighbours are listed out to 3.43 Å, or to 1.22 times the nearest one's distance if that is more.", "known_errors": "The energy of slip hasn't been checked against measurements. Cells half as long again moved six curves' tops by 0.3% on average. A search on a wider grid, with about four times the points, found no lower unbroken path for any of 20 curves drawn at random. The effect of strain or of carriers hasn't been checked against measurements.", "geometry_r2SCAN": {"vector_in_the_printed_cells_ang": [0.0, -1.614, 0.0], "its_length_ang": 1.614, "gap_between_the_atomic_planes_ang": 2.33}, "straight_path": {"highest_energy_mJ_per_m2": {"r2SCAN": 333, "PBEsol": 311, "RPBE": 294, "LDA": 316}, "agreement": "The methods agree on the sign. They span 39, or 12% of their mean size.", "its_share_of_the_vector": 0.65, "steepest_slope_r2SCAN_GPa": 4.84, "curve_r2SCAN": {"share_of_the_vector": [0.1, 0.2, 0.3, 0.4, 0.5, 0.6, 0.65, 0.7, 0.8, 0.9, 1.0], "energy_mJ_per_m2": [29.4, 95.9, 173, 245, 299, 329, 333, 329, 300, 254, 216], "restoring_stress_GPa": [3.25, 4.68, 4.78, 4.02, 2.69, 0.95, 0.0, -0.96, -2.59, -3.08, -1.44], "expansion_along_the_normal_ang": [0.02, 0.04, 0.07, 0.09, 0.1, 0.09, 0.09, 0.08, 0.05, 0.03, 0.01], "shortest_distance_across_the_plane_ang": ["Al–Ti 2.81", "Ti–Al 2.80", "Al–Ti 2.80", "Al–Ti 2.80", "Al–Ti 2.81", "Al–Ti 2.81", "Al–Ti 2.81", "Al–Ti 2.81", "Ti–Al 2.81", "Ti–Al 2.81", "Al–Ti 2.83"]}, "at_the_highest_point_r2SCAN": {"on_the_coarser_mesh_mJ_per_m2": 339, "nearest_inequivalent_atoms": [{"element": "Ti", "height_ang": -3.53, "neighbours_ang": "2 Ti at 2.756, 4 Al at 2.786, 1 Ti at 2.792, 2 Al at 2.812, 2 Al at 2.818, 1 Ti at 2.862", "bader_charge_e": 0.74}, {"element": "Al", "height_ang": -3.48, "neighbours_ang": "3 Al at 2.757, 4 Ti at 2.786, 2 Ti at 2.835, 1 Al at 2.844, 2 Ti at 2.847", "bader_charge_e": -0.66}, {"element": "Al", "height_ang": -1.22, "neighbours_ang": "3 Al at 2.757, 4 Ti at 2.787, 4 Ti at 2.812, 1 Al at 3.349", "bader_charge_e": -0.82}, {"element": "Ti", "height_ang": -1.14, "neighbours_ang": "2 Ti at 2.756, 4 Al at 2.787, 2 Al at 2.812, 2 Al at 2.835, 1 Ti at 2.862, 1 Ti at 3.234", "bader_charge_e": 0.76}, {"element": "Ti", "height_ang": 1.22, "neighbours_ang": "2 Ti at 2.756, 4 Al at 2.787, 2 Al at 2.812, 2 Al at 2.835, 1 Ti at 2.862, 1 Ti at 3.234", "bader_charge_e": 0.76}, {"element": "Al", "height_ang": 1.3, "neighbours_ang": "3 Al at 2.757, 4 Ti at 2.787, 4 Ti at 2.812, 1 Al at 3.349", "bader_charge_e": -0.82}], "cell_ang": [[2.756, 0.0, 0.0], [0.0, 4.842, 0.0], [0.0, -0.802, 21.06]], "atoms_ang": ["Ti 0.000 1.678 1.114", "Al 1.378 4.099 1.119", "Ti 0.000 0.091 3.453", "Al 1.378 2.512 3.440", "Ti 0.000 3.347 5.751", "Al 1.378 0.926 5.800", "Ti 0.000 1.760 8.133", "Al 1.378 4.181 8.056", "Ti 0.000 3.967 10.498", "Al 1.378 1.546 10.575", "Ti 0.000 2.380 12.880", "Al 1.378 -0.041 12.832", "Ti 0.000 0.793 15.178", "Al 1.378 3.214 15.192", "Ti 0.000 4.049 17.518", "Al 1.378 1.628 17.513", "Ti 0.000 2.462 19.846", "Al 1.378 0.041 19.846"]}}, "straight_path's_end": "It still bears a restoring stress of −1.4 GPa in r²SCAN, so it isn't at a minimum, and its energy would fall if it relaxed along the vector.", "energy_at_the_straight_path's_end_mJ_per_m2": {"r2SCAN": 216, "PBEsol": 190, "RPBE": 191, "LDA": 194}, "perfect_crystal_r2SCAN": {"space_group": "P4/mmm (123)", "unstrained_cell_to_which_the_indices_refer": {"a_ang": 3.977, "b_ang": 3.977, "c_ang": 4.062, "alpha": 90.0, "beta": 90.0, "gamma": 90.0}, "bulk_modulus_at_fixed_shape_and_sites_GPa": 121, "stress_xx_yy_zz_GPa_tension_positive": [-6.0, -6.9, 0.0], "atoms": [{"element": "Ti", "neighbours_ang": "2 Ti at 2.756, 4 Al at 2.786, 2 Ti at 2.819, 4 Al at 2.833", "bader_charge_e": 0.75}, {"element": "Al", "neighbours_ang": "2 Al at 2.756, 4 Ti at 2.786, 2 Al at 2.819, 4 Ti at 2.833", "bader_charge_e": -0.75}]}, "notes_on_the_results": {"doubts": ["For 9 of the structures r²SCAN's search found a state with moments on most atoms of an element, of up to 0.3 μB, and up to 0.3 meV an atom lower. The host isn't a magnet, so that was taken as the functional's error, and the state without spin is given."]}, "run_times": ["r²SCAN relaxation of the perfect crystal, in the DFT code (2 atoms): 26 s on 8 vCPUs (AMD EPYC).", "a search of paths of slip on the learned potential PET-MAD (12 atoms): 27 s on 16 vCPUs (AMD EPYC).", "r²SCAN single points of the perfect crystal, in the DFT code (18 atoms): 576 s on 8 vCPUs (Intel Xeon).", "r²SCAN relaxations and single points along a slip, in the DFT code, 3 runs (18 atoms): 228 to 11,228 s each on 16 vCPUs (AMD EPYC, Intel Xeon).", "PBEsol search for the perfect crystal's volume, in the DFT code (2 atoms): 9 s on 8 vCPUs (AMD EPYC).", "PBEsol single points on r²SCAN's structures, in the DFT code (18 atoms): 52 s on 16 vCPUs (AMD EPYC).", "RPBE search for the perfect crystal's volume, in the DFT code (2 atoms): 12 s on 8 vCPUs (AMD EPYC).", "RPBE single points on r²SCAN's structures, in the DFT code (18 atoms): 72 s on 16 vCPUs (AMD EPYC).", "LDA search for the perfect crystal's volume, in the DFT code (2 atoms): 6 s on 8 vCPUs (AMD EPYC).", "LDA single points on r²SCAN's structures, in the DFT code (18 atoms): 59 s on 16 vCPUs (AMD EPYC)."]}